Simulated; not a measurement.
{"series": "Adsorption of SiH3 on α-Al₂O₃(0001)", "what_changes": "how the surface is ended", "about": "These values are gathered from the members' own records, and the series may have further members that aren't given here. A pair of members is compared in the methods that have both. The methods disagree on it if two put it in opposite orders, each by more than any stated margin, and it's otherwise too close to tell if one is within that margin. Signs are counted likewise. A percentage is null where the mean size is within the margin. Agreement between methods doesn't show that they're right.", "quantities": [{"quantity": "adsorption energy, in eV", "methods_and_checks": ["Plane-wave PAW DFT, with one adsorbate in a periodic slab's cell. A learned potential proposed the poses, r²SCAN+rVV10 relaxed the best, and the other functionals took its lowest structure, which they relaxed again on metals and left as it was elsewhere, so another form may be lower in them. Each value is for the lowest structure found in which the adsorbate stays whole, counted from the clean slab and the free adsorbate, and is negative for binding. A member that reacted in every start, or in effect in its lowest structure, is missing. Reactions weren't searched for and no barrier was calculated, so a member with no remark on a lower product may be only metastable too. Members can also differ in their cell, as each one's coverage shows, and unlike surfaces in their slab's thickness and in how fully they're ended."], "members": [{"member": "bare α-Al₂O₃(0001)", "note": "0.7 per nm²; Si bonded to the surface's O at 1.69 Å; the search also met a lower product of a reaction, at -1.60 eV in r²SCAN+rVV10; its class is unchecked against measurements", "r²SCAN+rVV10": -1.02, "rev-vdW-DF2": -0.96, "RPBE-D3": -0.87, "HSE06-D3": -1.11, "ωB97M-V": -0.93}, {"member": "fluorinated α-Al₂O₃(0001), with 15.3 bridging F per nm²", "note": "0.7 per nm²; no bond to the surface; its class is unchecked against measurements", "r²SCAN+rVV10": -0.15, "rev-vdW-DF2": -0.15, "RPBE-D3": -0.19, "HSE06-D3": -0.24, "ωB97M-V": -0.17}, {"member": "hydroxylated α-Al₂O₃(0001), with 15.3 bridging OH per nm²", "note": "0.7 per nm²; no bond to the surface; its class is unchecked against measurements", "r²SCAN+rVV10": -0.3, "rev-vdW-DF2": -0.28, "RPBE-D3": -0.37, "HSE06-D3": -0.39, "ωB97M-V": -0.32}], "agreement": {"margin": 0.05, "all methods": {"on_each_member's_sign": {"agree": 3, "disagree": 0}, "on_each_pair's_order": {"agree": 3, "disagree": 0}}, "rev-vdW-DF2 against r²SCAN+rVV10": {"on_each_member's_sign": {"agree": 3, "disagree": 0}, "on_each_pair's_order": {"agree": 3, "disagree": 0}, "mean_difference": 0.0267, "mean_absolute_difference_as_percent_of_the_mean_size": 5.4, "mean_absolute_difference_in_changes_between_members_as_percent_of_their_mean_size": 6.9}, "RPBE-D3 against r²SCAN+rVV10": {"on_each_member's_sign": {"agree": 3, "disagree": 0}, "on_each_pair's_order": {"agree": 3, "disagree": 0}, "mean_difference": 0.0133, "mean_absolute_difference_as_percent_of_the_mean_size": 17.7, "mean_absolute_difference_in_changes_between_members_as_percent_of_their_mean_size": 25.3}, "HSE06-D3 against r²SCAN+rVV10": {"on_each_member's_sign": {"agree": 3, "disagree": 0}, "on_each_pair's_order": {"agree": 3, "disagree": 0}, "mean_difference": -0.09, "mean_absolute_difference_as_percent_of_the_mean_size": 18.4, "mean_absolute_difference_in_changes_between_members_as_percent_of_their_mean_size": 0.0}, "ωB97M-V against r²SCAN+rVV10": {"on_each_member's_sign": {"agree": 3, "disagree": 0}, "on_each_pair's_order": {"agree": 3, "disagree": 0}, "mean_difference": 0.0167, "mean_absolute_difference_as_percent_of_the_mean_size": 8.8, "mean_absolute_difference_in_changes_between_members_as_percent_of_their_mean_size": 12.6}}}]}